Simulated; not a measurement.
{"formula": "LaSc2Ni9", "space_group": "R-3m", "property": "Bader charges", "method": {"name": "r²SCAN, with Bader's analysis of the density", "program": "our DFT code", "known_error": "In our tests on over 100 crystals, our DFT code's and VASP's mean charges of an element differed by 0.01 e in the median, and by about 0.3 e at most, in perchlorates, where our DFT code's match a calculation with all the electrons."}, "notes": ["Sites are numbered by element in the order of the structure's list, and are given only where an element's atoms differ by 0.05 e or more.", "A Bader charge is not an oxidation state: in a salt it's usually smaller, and in an alloy it also counts how the atoms share the space.", "Our own script averages the atoms' charges, and gives any maximum of the density on a bond between two like atoms of a non-metal or metalloid to those atoms.", "Electrons between the atoms, as in an electride, count as an atom's unless the density has a maximum there."], "caution": "The crystal's structure or ground state is in some doubt; see the notes after the results.", "values": {"mean_charges_e": {"La": 1.35, "Sc": 1.54, "Ni": -0.49}, "charges_of_unlike_sites_e": {"Ni1": -0.63, "Ni2": -0.28, "Ni3": -0.54}, "mean_basin_volumes_Å3": {"La": 18.8, "Sc": 10.7, "Ni": 13.7}}, "structure": {"cell": {"a": 4.887, "c": 23.682}, "sites": [["La", "3a", 0, 0, 0], ["Sc", "6c", 0, 0, 0.1425], ["Ni", "3b", 0, 0, 0.5], ["Ni", "6c", 0, 0, 0.3334], ["Ni", "18h", 0.1648, 0.8352, 0.2474]], "relaxed_in": "r²SCAN", "starting_structure": "a guess, made by putting other elements into a known structure and scaling its cell"}, "ground_state": {"method": "r²SCAN", "program": "our DFT code", "energy_above_hull_meV_per_atom": 0, "magnetic_order": "ferromagnetic"}, "notes_on_the_results": {"notes": ["The remaining notes are on the crystal's structure and ground state.", "DFT often gives a metal weak moments that the real one lacks, so this one's may not be real."]}, "run_times": {"this_property": ["Our DFT code, r²SCAN single point with Bader charges (12 atoms, 500 k-points, spin-polarised): 47 s on 16 vCPUs (Intel Xeon)."]}}